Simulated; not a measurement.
{"series": "Local modes of B_Al–Li_Al in wurtzite AlN, by charge", "what_changes": "the charge", "about": "These values are gathered from the members' own records, and the series may have further members that aren't given here. A pair of members is compared in the methods that have both. The methods disagree on it if two put it in opposite orders, each by more than any stated margin, and it's otherwise too close to tell if one is within that margin. Signs are counted likewise. A percentage is null where the mean size is within the margin. Agreement between methods doesn't show that they're right.", "quantities": [{"quantity": "the harmonic wavenumber of the highest local vibrational mode of the defect's light atoms and their neighbours, in cm⁻¹", "methods_and_checks": ["Plane-wave PAW DFT in VASP, by finite displacements, in cells of 64 to 224 sites. Each method relaxes the defect itself, on one fixed lattice. A mode counts as local only outside the host's phonon bands, so a defect with none may still vibrate faster than one whose mode lies in a gap between them. Another method's value is for the mode that is highest in r²SCAN, though it may not be that method's own highest. It's r²SCAN's value times their ratio, which may be from a smaller cell or fewer k-points. A small v is a vacancy. For modes of heavier atoms, r²SCAN passed a check against 45 measured lines in semiconductors, with none in an oxide. It found no mode for one. Its harmonic values of the rest were 2.0% off on average and 9% at worst, and its changes between defects in one host were 8% off, with the right sign in 269 of the 270 that were over 3%. HSE06 was about 2% off, and PBEsol and RPBE 3 to 4% too low."], "members": [{"member": "-2", "note": "In r²SCAN it lies 2% above the host's phonon bands, but so near them that the longest longitudinal optical waves, which the cell lacks, may reach it. The light atom with the largest share is B (36%), which is nearest to N at 1.54 Å and N at 1.70 Å.", "r²SCAN": 915.0, "HSE06": 924.0, "PBEsol": 904.0, "RPBE": 904.0}, {"member": "-1", "note": "In r²SCAN it lies in the gap between the host's phonon bands, from 577 to 623 cm⁻¹. It's mostly a motion of the atoms about the light ones.", "r²SCAN": 599.0, "HSE06": 595.0, "PBEsol": 590.0, "RPBE": 596.0}], "agreement": {"margin": 10.0, "all methods": {"on_each_member's_sign": {"agree": 2, "disagree": 0}, "on_each_pair's_order": {"agree": 1, "disagree": 0}}, "HSE06 against r²SCAN": {"on_each_member's_sign": {"agree": 2, "disagree": 0}, "on_each_pair's_order": {"agree": 1, "disagree": 0}, "mean_difference": 2.5, "mean_absolute_difference_as_percent_of_the_mean_size": 0.9, "mean_absolute_difference_in_changes_between_members_as_percent_of_their_mean_size": 4.1}, "PBEsol against r²SCAN": {"on_each_member's_sign": {"agree": 2, "disagree": 0}, "on_each_pair's_order": {"agree": 1, "disagree": 0}, "mean_difference": -10.0, "mean_absolute_difference_as_percent_of_the_mean_size": 1.3, "mean_absolute_difference_in_changes_between_members_as_percent_of_their_mean_size": 0.6}, "RPBE against r²SCAN": {"on_each_member's_sign": {"agree": 2, "disagree": 0}, "on_each_pair's_order": {"agree": 1, "disagree": 0}, "mean_difference": -7.0, "mean_absolute_difference_as_percent_of_the_mean_size": 0.9, "mean_absolute_difference_in_changes_between_members_as_percent_of_their_mean_size": 2.5}}}]}